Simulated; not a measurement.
{"formula": "YBi3Mo2O12", "space_group": "C2/c", "property": "Bader charges", "method": {"name": "r²SCAN, with Bader's analysis of the density", "program": "our DFT code", "known_error": "In our tests on over 100 crystals, our DFT code's and VASP's mean charges of an element differed by 0.01 e in the median, and by about 0.3 e at most, in perchlorates, where our DFT code's match a calculation with all the electrons."}, "notes": ["Sites are numbered by element in the order of the structure's list, and are given only where an element's atoms differ by 0.05 e or more.", "A Bader charge is not an oxidation state: in a salt it's usually smaller, and in an alloy it also counts how the atoms share the space.", "Our own script averages the atoms' charges, and gives any maximum of the density on a bond between two like atoms of a non-metal or metalloid to those atoms.", "The values leave out spin–orbit coupling.", "The remaining notes are on the crystal's structure and ground state.", "With spin–orbit coupling a gap in r²SCAN is usually too narrow, so it needn't be nearer the real one than the gap without."], "caution": "The crystal's structure or ground state is in some doubt; see the notes after the results.", "values": {"mean_charges_e": {"Y": 2.28, "Bi": 2.05, "Mo": 2.73, "O": -1.16}, "charges_of_unlike_sites_e": {"O1": -1.3, "O2": -1.33, "O3": -1.02, "O4": -1.15, "O5": -1.06, "O6": -1.08}, "mean_basin_volumes_Å3": {"Y": 12.8, "Bi": 17.9, "Mo": 10.1, "O": 14.5}}, "structure": {"cell": {"a": 17.039, "b": 11.564, "c": 5.514, "beta": 106.67}, "sites": [["Y", "4e", 0, 0.1066, 0.25], ["Bi", "4e", 0, 0.6549, 0.25], ["Bi", "8f", 0.1589, 0.115, 0.934], ["Mo", "8f", 0.1654, 0.3701, 0.4148], ["O", "8f", 0.0569, 0.2126, 0.0098], ["O", "8f", 0.0883, 0.0193, 0.5908], ["O", "8f", 0.0937, 0.4583, 0.205], ["O", "8f", 0.1083, 0.2798, 0.5783], ["O", "8f", 0.2183, 0.2891, 0.241], ["O", "8f", 0.2419, 0.4528, 0.6323]], "relaxed_in": "r²SCAN", "starting_structure": "a guess, made by putting other elements into another crystal's structure, and relaxing or resizing it with learned potentials"}, "ground_state": {"method": "r²SCAN", "program": "our DFT code", "energy_above_hull_meV_per_atom": 0, "magnetic_order": "none"}, "notes_on_the_results": {"notes": ["The remaining notes are on the crystal's structure and ground state.", "The ground state's band edges weren't searched for again with spin–orbit coupling, so its gap with that may be too wide.", "Without spin–orbit coupling, a wide gap in r²SCAN of an oxide of Bi is typically within about 10% of the measured edge of absorption."]}, "run_times": {"this_property": ["Our DFT code, r²SCAN single point with Bader charges (36 atoms, 75 k-points): 24 s on 16 vCPUs (AMD EPYC)."]}}